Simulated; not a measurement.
{"material": "Fm-3m KH(100) on R-3m NaLuS₂(10-14)", "family": "junctions of semiconductors and insulators", "design": {"substrate": "NaLuS2", "film": "KH", "fit": 1}, "method": "One abrupt interface between two stoichiometric slabs in vacuum, at 0 K, with the film strained to the substrate. Indices are on the axes of each space group's standard setting. Each crystal was relaxed beforehand in r²SCAN+rVV10 in VASP. The learned potential PET-MAD ranked its faces and endings, and with D3 chose the arrangement, and but for magnetic metals and some other magnets set the film's thinning and inner displacements and each slab's far face, which DFT holds as they are. r²SCAN+rVV10 in our DFT code (PAW, 480 eV, dipole correction) relaxed up to 6 Å on each side of the interface, and the same atoms of each slab alone, for up to three pairs of endings. The values are those of the pair with the highest work of separation less the cost of its two cuts, which is the potential's less what the bare slabs gain in DFT. Band edges are those of the unstrained bulk crystals in HSE06, plus any spin–orbit shift from r²SCAN in VASP, lined up by the atoms' potentials in each slab's middle, and followed to the interface along any field there.", "check_against_measurements": {"summary": "The valence offsets were compared with published measurements on 103 pairs, whatever face was measured, and the conduction offsets on 40, many of them derived from measured gaps. They were 0.91 and 0.93 eV off (root mean square). Half of the valence offsets were within 0.38 eV, but 19 missed by over 1 eV, and the worst by 3.9 eV. Sorted afterwards, those with a face that is said to be made neutral by a partly filled plane, or with a warning of a field, did no better than predicting no change, and those with a gap of over 6 eV were about 1.2 eV off. The work and the dipole are unchecked. About a fifth of the library was added after this comparison: most of its magnets, ordered alloys and semimetals, every crystal of over 24 atoms, and those with Pr, Nd or a noble gas.", "properties": {"valence offset": {"bar": "missed, with a mean error in a change of 0.92 eV, against a bar of 0.35 and 1.76 for predicting no change", "least_change_taken_as_resolved": "0.95 eV"}, "conduction offset": {"bar": "missed, with a mean error in a change of 0.70 eV, against a bar of 0.35 and 1.42 for predicting no change", "least_change_taken_as_resolved": "0.95 eV"}}}, "known_limit": "Where our DFT code holds a lanthanide's 4f shell in the core, it uses pslibrary's PAW files with an added f projector. That projector was set by agreement with VASP, so a repeat in VASP isn't wholly independent. Our DFT code often warns that a k-mesh, which is shifted off Γ, lacks the crystal's symmetry. For 107 bulk crystals with that warning, the HSE06 gaps were within 0.1 eV of VASP's. Its effect on the slabs is untested.", "warnings": ["The 4f electrons of Lu are held in the core, as for a trivalent atom, by pslibrary's PAW files with an added f projector that was set by agreement with VASP.", "Nothing tests how far the two crystals would react in time, or whether this interface could be grown. Other faces, endings or oxygen contents can give very different values."], "substrate": {"formula": "NaLuS2", "space_group": "R-3m", "lattice_lengths_A": [3.865, 3.865, 19.616], "face": "(10-14)", "cells_in_the_ending": 1, "outer_planes_before_relaxing": "NaLuS₂, NaLuS₂ at 2.9 Å", "on_the_relaxed_bare_face": "each element's outermost atom lies at a depth of 0.0 Å for S, 0.1 Å for Na and 0.3 Å for Lu", "hse06_gap_eV": 3.25, "r2scan_rvv10_gap_without_spin_orbit_coupling_eV": 2.73, "spin_orbit_coupling_included": true, "bare_ionisation_energy_eV": 5.74, "bare_electron_affinity_eV": 2.5}, "film": {"formula": "KH", "space_group": "Fm-3m", "lattice_lengths_A": [5.623, 5.623, 5.623], "face": "(100)", "cells_in_the_ending": 1, "outer_planes_before_relaxing": "KH, KH at 2.8 Å", "on_the_relaxed_bare_face": "each element's outermost atom lies at a depth of 0.0 Å for K and 0.1 Å for H", "note": "The lattice lengths are the unstrained crystal's, and the bare levels the strained film's.", "hse06_gap_eV": 4.51, "r2scan_rvv10_gap_without_spin_orbit_coupling_eV": 3.82, "spin_orbit_coupling_included": false, "bare_ionisation_energy_eV": 4.35, "bare_electron_affinity_eV": -0.16}, "fit": "2 cells of KH(100) on 1 of NaLuS₂(10-14), with [011] along [1-210], in 30.6 Å² and 56 atoms; the film is strained by −0.5% and −2.8% in the plane and +0.4% along its normal", "values": {"valence_offset_eV": -1.36, "conduction_offset_eV": -0.1, "work_of_separation_J_per_m2": 0.7, "shortest_distance_across_A": 2.29, "interface_dipole_eV": -2.75, "alignment": "between types I and II, as the two conduction edges are nearly level"}, "standard_errors": {}, "definitions": {"valence_offset_eV": "The film's valence edge less the substrate's.", "conduction_offset_eV": "The film's conduction edge less the substrate's.", "work_of_separation_J_per_m2": "The energy to part the interface into two relaxed slabs, with the film still strained.", "shortest_distance_across_A": "The shortest distance between an atom of the substrate and one of the film.", "interface_dipole_eV": "How far joining raises the film's levels against the substrate's, from where a common vacuum level puts them."}, "search": ["the learned potential PET-MAD, with D3's dispersion, relaxed 32 placings, and has a work of separation of 0.74 J/m² for this one", "NaLuS₂ ends, before relaxing and in one cell of its face, in NaLuS₂, NaLuS₂ at 2.9 Å", "KH ends, before relaxing and in one cell of its face, in KH, KH at 2.8 Å"], "other_endings": [], "bonding": "shortest distance across 2.29 Å (H–Lu, the film's atom first); contacts within 1.17 times their covalent radii and 0.7 Å of both atoms' shortest: H–Lu 3.3 per nm² at 2.29 Å, K–S 6.5 per nm² at 2.96–3.01 Å", "structure": {"cell_A": [[3.865, 0.0, 0.0], [0.0, 7.917, 0.0], [0.0, 0.0, 50.4]], "symbols": "S Na Lu S S Na Lu S S Na Lu S S Na Lu S S Na Lu S S Na Lu S S Na Lu S K H K H K H K H K H K H K H K H K H K H K H K H K H K H", "substrate_atoms": 28, "positions_from_the_learned_potential_A": [[1.94, 6.63, 6.89], [0.0, 4.53, 7.01], [0.0, 0.44, 7.22], [1.93, 2.33, 7.12], [0.0, 0.58, 9.79], [1.93, 6.38, 9.78], [1.93, 2.47, 9.79], [0.0, 4.3, 9.89], [1.93, 2.48, 12.49], [3.86, 0.37, 12.58], [3.86, 4.33, 12.58], [1.93, 6.18, 12.67], [3.86, 4.36, 15.25], [1.93, 2.26, 15.34], [1.93, 6.21, 15.34], [3.86, 0.15, 15.43], [1.93, 6.25, 18.02], [3.86, 4.14, 18.11], [3.86, 0.18, 18.11], [1.93, 2.03, 18.2], [3.86, 0.21, 20.78], [1.93, 6.02, 20.88], [1.93, 2.07, 20.87], [0.0, 3.91, 20.96], [1.93, 2.11, 23.57], [0.0, 7.88, 23.59], [0.0, 4.02, 23.64], [1.94, 5.8, 23.69], [1.91, 2.02, 43.51], [3.83, 4.0, 43.46], [3.85, 4.0, 40.67], [1.91, 2.02, 40.68], [1.91, 5.97, 37.87], [3.84, 3.99, 37.87], [3.84, 3.99, 35.04], [1.91, 5.97, 35.04], [1.91, 5.97, 32.22], [3.84, 3.99, 32.22], [3.86, 3.98, 29.45], [1.92, 5.9, 29.41], [1.92, 6.0, 26.64], [3.86, 3.91, 25.91], [1.91, 5.98, 43.51], [3.83, 0.04, 43.46], [3.85, 0.04, 40.67], [1.91, 5.98, 40.68], [1.91, 2.02, 37.87], [3.84, 0.04, 37.87], [3.84, 0.04, 35.04], [1.91, 2.02, 35.04], [1.91, 2.02, 32.22], [3.84, 0.04, 32.22], [3.86, 0.03, 29.43], [1.92, 2.06, 29.38], [1.92, 1.92, 26.56], [3.86, 0.02, 26.77]], "relaxed_positions_A": [[1.94, 6.63, 6.89], [0.0, 4.53, 7.01], [0.0, 0.44, 7.22], [1.93, 2.33, 7.12], [0.0, 0.58, 9.79], [1.93, 6.38, 9.78], [1.93, 2.47, 9.79], [0.0, 4.3, 9.89], [1.93, 2.48, 12.49], [3.86, 0.37, 12.58], [3.86, 4.33, 12.58], [1.93, 6.18, 12.67], [3.86, 4.36, 15.25], [1.93, 2.26, 15.34], [1.93, 6.21, 15.34], [3.86, 0.15, 15.43], [1.93, 6.25, 18.02], [3.86, 4.14, 18.11], [3.86, 0.18, 18.11], [1.93, 2.03, 18.2], [3.86, 0.23, 20.77], [1.93, 6.02, 20.87], [1.93, 2.07, 20.87], [-0.0, 3.9, 20.96], [1.93, 2.13, 23.56], [-0.0, 7.88, 23.57], [-0.0, 4.02, 23.63], [1.93, 5.8, 23.68], [1.92, 2.0, 43.58], [3.84, 3.97, 43.53], [3.86, 3.98, 40.74], [1.92, 2.0, 40.75], [1.92, 5.95, 37.94], [3.85, 3.97, 37.94], [3.85, 3.97, 35.11], [1.92, 5.95, 35.11], [1.92, 5.95, 32.29], [3.85, 3.97, 32.29], [3.86, 3.96, 29.47], [1.92, 5.89, 29.47], [1.93, 6.0, 26.64], [3.86, 3.91, 25.92], [1.92, 5.95, 43.58], [3.84, 0.02, 43.53], [3.86, 0.02, 40.74], [1.92, 5.96, 40.75], [1.92, 1.99, 37.94], [3.85, 0.01, 37.94], [3.85, 0.01, 35.11], [1.92, 1.99, 35.11], [1.92, 1.99, 32.29], [3.85, 0.01, 32.29], [3.86, 0.02, 29.47], [1.92, 2.05, 29.45], [1.93, 1.9, 26.56], [3.86, 0.0, 26.81]], "largest_force_eV_per_A": 0.053}, "run_times": ["structure search with the learned potential PET-MAD and D3 (56 atoms): 80 s on 16 vCPUs (AMD EPYC).", "r²SCAN+rVV10 potentials and edges of a bulk crystal in our DFT code (4 atoms): 4 s on 16 vCPUs (AMD EPYC).", "HSE06 band edges of a bulk crystal in our DFT code (4 atoms): 17 s on 16 vCPUs (AMD EPYC).", "r²SCAN+rVV10 potentials and edges of a bulk crystal in our DFT code (2 atoms): 6 s on 16 vCPUs (Intel Xeon).", "HSE06 band edges of a bulk crystal in our DFT code (2 atoms): 4 s on 16 vCPUs (AMD EPYC).", "r²SCAN+rVV10 relaxation of a slab in our DFT code, 2 runs (28 to 56 atoms): 43 to 164 s each on 16 vCPUs (Intel Xeon).", "r²SCAN+rVV10 single point of a slab in our DFT code, 2 runs (28 to 56 atoms): 39 to 134 s each on 16 vCPUs (Intel Xeon).", "r²SCAN+rVV10 relaxation of a slab in our DFT code (28 atoms): 19 s on 16 vCPUs (Intel Xeon).", "r²SCAN+rVV10 single point of a slab in our DFT code (28 atoms): 10 s on 16 vCPUs (AMD EPYC)."]}